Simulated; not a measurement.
{"formula": "Eu2Y3S6", "space_group": "C2/m", "property": "magnetic ground state among collinear orders", "method": {"name": "r²SCAN", "program": "dft", "known_error": "On compounds whose moments are Eu's in our tests, it told rightly whether a magnet has a net moment or is an antiferromagnet in 40 of 65, gave a net moment to 25 of the 51 antiferromagnets, and gave moments to all 6 that have no magnetic order. Its competing phases and elements may have used any of our builds. Put on one zero, their energies agreed within 0.13 meV per atom in nine of ten, but about one magnetic run in fifty ended in another state."}, "notes": ["The moments are spins alone, and a site's is that within a sphere whose radius is about 0.4 of its atom's shortest bond.", "r²SCAN puts Eu's filled 4f levels too high, which narrows the gap of a compound of divalent Eu or closes it, and its volume can be 5% too small.", "r²SCAN can choose the wrong magnetic order in a metal."], "caution": "Some of these results are doubtful; see the notes after them.", "values": {"magnetic_order": "antiferromagnetic", "kind_of_order_is_decided_in_this_method": true, "net_moment_μB_per_formula_unit": 0.0, "site_moments_μB": {"Eu": [6.78, -6.78]}, "list_of_orders": [{"order": "the ground state's order (spins opposed in none of the Eu–Eu pairs at 3.96 Å, none at 3.98 Å and all at 7.07 Å)", "energy_meV_per_magnetic_atom": -9.1}, {"order": "spins opposed in none of the Eu–Eu pairs at 3.96 Å, all at 3.98 Å and all at 7.07 Å", "energy_meV_per_magnetic_atom": -0.6}, {"order": "spins opposed in none of the Eu–Eu pairs at 3.96 Å, all at 3.98 Å and none at 7.07 Å", "energy_meV_per_magnetic_atom": -0.5}, {"order": "parallel spins", "energy_meV_per_magnetic_atom": 0}, {"order": "spins opposed in all of the Eu–Eu pairs at 3.96 Å, none at 3.98 Å and half at 7.07 Å", "energy_meV_per_magnetic_atom": 4.0}]}, "structure": {"cell": {"a": 6.879, "b": 11.901, "c": 7.069, "beta": 108.82}, "sites": [["Eu", "4g", 0, 0.1673, 0], ["Y", "2c", 0, 0, 0.5], ["Y", "4h", 0, 0.336, 0.5], ["S", "4i", 0.2527, 0, 0.2674], ["S", "8j", 0.241, 0.1686, 0.7298]], "relaxed_in": "r²SCAN", "starting_structure": "a guess, made by putting other elements into another crystal's structure, and relaxing or resizing it with learned potentials"}, "ground_state": {"method": "r²SCAN", "program": "dft", "energy_above_hull_meV_per_atom": 1}, "notes_on_the_results": {"notes": ["By their coarse meshes of k-points, the list's energies can be several meV off.", "Spins are parallel out to 6.87 Å, and opposed in all of the Eu–Eu pairs at 7.07 Å and in none at 7.92 Å. The spins form alternating (001) layers, 6.7 Å apart.", "This is the lowest state found from 12 collinear starts. The list's distances and energies, per Eu, are from rougher runs with fewer k-points, on the structure relaxed from parallel spins. With the full k-points, and relaxed only where that promised a gain, this state lies 9.2 meV per Eu below parallel spins. Relaxing this order promised next to no gain, so its structure is the one to which the parallel start relaxed. The list leaves out further states, from +0.9 up."]}}